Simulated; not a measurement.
{"material": "amorphous Mg₄₉Si₄₅Ti₆ oxynitride with 29% N", "family": "silicate, aluminate and oxynitride glasses", "design": {"Al": 0, "Mg": 49, "Sr": 0, "La": 0, "Y": 0, "Sc": 0, "Ta": 0, "Ti": 6, "nitrogen": 29}, "nominal_atomic_percent": {"Mg": 21.13, "Si": 19.41, "Ti": 2.59, "O": 40.38, "N": 16.49}, "method": "One small cell of this glass, which a learned potential quenched from the melt. r²SCAN in the DFT code relaxed the atoms without spin, in a cell whose volume the potential had set, and HSE06 was run on the result. A gap lies between a cell's highest filled and lowest empty levels at Γ, so tail and defect states count. The formation energy is from the elements' crystals and O₂ and N₂ molecules, with no correction. The quench is many orders of magnitude faster than any real melt's, and the glass has no hydrogen or pores, so a deposited film may be denser or lighter. This composition may crystallise, unmix or lose nitrogen when it is really melted.", "check_against_measurements": "None of these values has been checked against measurements.", "atoms_in_the_cell": {"Mg": 17, "N": 14, "O": 32, "Si": 16, "Ti": 2}, "shows_crystalline_order": false, "formation_energy_ev_per_atom": -2.321, "r2scan_gap_ev": 3.186, "hse06_gap_ev": 4.301, "relaxation": {"converged": true, "steps": 6, "energy_change_ev": -0.13, "largest_force_left_ev_per_angstrom": 0.028}, "structure_from_the_learned_potential": {"cubic_cell_side_angstrom": 9.913, "positions_angstrom": {"Mg": [[0.165, 3.803, 1.386], [6.661, 2.292, 9.275], [3.695, 3.532, 0.83], [4.884, 3.3, 3.886], [7.983, 7.543, 6.519], [3.618, 9.525, 6.043], [4.989, 7.796, 1.358], [1.336, 8.138, 6.911], [2.188, 5.613, 9.554], [1.074, 1.106, 9.521], [1.044, 4.13, 4.69], [4.496, 0.244, 9.515], [0.182, 4.157, 7.755], [9.503, 6.687, 9.578], [0.472, 8.976, 1.928], [5.556, 6.227, 3.889], [0.417, 0.672, 4.765]], "N": [[1.88, 7.649, 1.383], [4.013, 7.572, 9.449], [8.014, 3.278, 2.082], [3.383, 7.461, 6.599], [9.332, 7.503, 2.908], [6.841, 6.056, 2.155], [7.12, 1.56, 7.268], [6.088, 1.265, 3.464], [1.655, 0.124, 6.379], [5.612, 3.796, 7.31], [7.043, 3.372, 4.736], [5.119, 9.366, 7.572], [8.146, 4.197, 6.837], [1.745, 6.273, 3.977]], "O": [[4.274, 9.59, 4.279], [6.91, 4.335, 9.804], [3.512, 1.939, 2.987], [8.379, 6.383, 8.082], [5.849, 6.708, 7.693], [2.497, 9.754, 9.477], [3.287, 2.319, 6.942], [1.072, 3.211, 3.043], [3.378, 4.305, 8.854], [1.609, 4.988, 6.445], [6.894, 8.58, 3.042], [9.52, 9.888, 0.245], [7.963, 7.94, 0.624], [1.207, 0.549, 2.95], [6.83, 0.476, 0.101], [1.299, 7.423, 8.775], [4.256, 4.935, 4.77], [4.549, 9.75, 1.58], [0.877, 2.32, 8.085], [7.863, 9.042, 8.061], [5.332, 3.829, 2.009], [8.428, 0.943, 3.911], [0.327, 4.874, 9.657], [7.081, 6.221, 5.213], [4.1, 6.922, 2.807], [4.649, 2.211, 9.311], [7.076, 9.279, 5.605], [2.618, 5.093, 1.538], [1.9, 2.29, 0.925], [0.896, 2.439, 5.529], [9.801, 7.573, 5.634], [9.309, 5.201, 4.464]], "Si": [[7.501, 2.345, 3.382], [6.905, 3.007, 6.523], [1.889, 1.943, 2.516], [4.192, 3.195, 8.022], [8.041, 9.404, 9.694], [6.806, 4.437, 1.579], [4.575, 7.719, 7.833], [7.908, 4.834, 5.244], [2.436, 8.17, 9.784], [0.109, 6.755, 4.231], [1.695, 1.758, 6.783], [6.677, 9.892, 7.17], [2.575, 6.475, 2.432], [4.551, 0.561, 3.0], [7.051, 9.859, 4.055], [7.818, 7.408, 2.254]], "Ti": [[2.931, 5.918, 5.598], [6.921, 5.268, 8.12]]}}, "structure_relaxed_by_dft": {"cubic_cell_side_angstrom": 9.913, "positions_angstrom": {"Mg": [[0.201, 3.812, 1.399], [6.645, 2.284, 9.246], [3.702, 3.525, 0.829], [4.86, 3.317, 3.865], [7.963, 7.492, 6.541], [3.599, 9.521, 6.037], [4.94, 7.826, 1.383], [1.328, 8.143, 6.922], [2.208, 5.603, 9.58], [1.085, 1.103, 9.508], [1.045, 4.136, 4.716], [4.495, 0.243, 9.505], [0.17, 4.196, 7.771], [9.529, 6.694, 9.568], [0.53, 8.974, 1.939], [5.561, 6.192, 3.895], [0.416, 0.689, 4.791]], "N": [[1.922, 7.647, 1.381], [4.016, 7.564, 9.449], [8.033, 3.265, 2.064], [3.384, 7.436, 6.606], [9.329, 7.548, 2.922], [6.866, 6.04, 2.163], [7.124, 1.542, 7.229], [6.075, 1.256, 3.453], [1.645, 0.138, 6.406], [5.631, 3.798, 7.318], [7.027, 3.392, 4.702], [5.121, 9.363, 7.57], [8.146, 4.179, 6.812], [1.744, 6.302, 3.978]], "O": [[4.219, 9.589, 4.257], [6.912, 4.338, 9.802], [3.51, 1.967, 2.992], [8.4, 6.309, 8.082], [5.882, 6.721, 7.675], [2.501, 9.758, 9.473], [3.273, 2.339, 6.937], [1.076, 3.228, 3.064], [3.399, 4.31, 8.866], [1.617, 5.021, 6.456], [6.872, 8.586, 3.009], [9.536, 9.869, 0.24], [7.971, 7.929, 0.609], [1.222, 0.557, 2.976], [6.851, 0.482, 0.083], [1.307, 7.436, 8.775], [4.23, 4.917, 4.782], [4.523, 9.775, 1.57], [0.877, 2.352, 8.102], [7.871, 9.02, 8.049], [5.348, 3.835, 1.998], [8.408, 0.943, 3.92], [0.33, 4.886, 9.687], [7.071, 6.209, 5.213], [4.122, 6.902, 2.83], [4.652, 2.206, 9.293], [7.062, 9.242, 5.588], [2.631, 5.078, 1.568], [1.871, 2.286, 0.94], [0.872, 2.452, 5.549], [9.789, 7.56, 5.652], [9.31, 5.206, 4.445]], "Si": [[7.487, 2.339, 3.367], [6.9, 2.998, 6.502], [1.881, 1.955, 2.528], [4.187, 3.195, 8.016], [8.051, 9.399, 9.69], [6.825, 4.429, 1.573], [4.584, 7.708, 7.835], [7.915, 4.836, 5.227], [2.447, 8.177, 9.781], [0.106, 6.769, 4.236], [1.676, 1.774, 6.796], [6.675, 9.879, 7.156], [2.595, 6.477, 2.44], [4.524, 0.572, 3.001], [7.033, 9.85, 4.049], [7.823, 7.41, 2.244]], "Ti": [[2.926, 5.93, 5.592], [6.894, 5.252, 8.118]]}}, "run_times": ["a learned potential's quench at 7 K/ps in LAMMPS, 4 melts to a run, 4 runs (399 to 401 atoms): 4,492 to 4,605 s each on 4 vCPUs (AMD EPYC).", "a learned potential's quench of 6 small cells in LAMMPS (83 atoms): 228 s on 4 vCPUs (AMD EPYC).", "r²SCAN relaxation, 6 runs (77 to 83 atoms): 37 to 129 s each on 16 vCPUs (Intel Xeon).", "r²SCAN single point, 6 runs (77 to 83 atoms): 8 to 28 s each on 16 vCPUs (Intel Xeon).", "HSE06 single point, 6 runs (77 to 83 atoms): 22 to 36 s each on 16 vCPUs (Intel Xeon)."]}